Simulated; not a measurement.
{"solid": "ScH2", "about": "A crystal that was tested as a rival to conductors in their atomic layer deposition. It may be unstable, or no solid at these temperatures. It was relaxed from a database's structure, with no shaking. No other forms were searched, so this needn't be the lowest or the usual one.", "method": "Plane-wave PAW DFT, with no Hubbard U or spin–orbit coupling. rev-vdW-DF2 made the structures, and the other functionals are single points on those. Each energy had a search for lower electronic states, and is extrapolated to no smearing. optB88-vdW is close kin to rev-vdW-DF2, so their agreement shows little, and RPBE has no dispersion, which leaves layered and molecular crystals strained or unbound. Every functional's thermal terms come from rev-vdW-DF2's harmonic phonons (by phonopy), at a fixed volume, with no electronic, magnetic or configurational entropy. Melting, sublimation and other changes of phase are ignored.", "lab_check": "This sort of solid hasn't been checked against measurements here.", "formation_in_eV_an_atom": {"from": "solid Sc and H₂ as an ideal gas at 1 bar", "static_energy": {"rev-vdW-DF2": -0.724, "r²SCAN+rVV10": -0.781, "optB88-vdW": -0.745, "RPBE": -0.579}, "agreement_on_that": "The methods agree on the sign, and range over 0.20 eV an atom, or 29% of their mean.", "enthalpy_at_298_K": {"rev-vdW-DF2": -0.704, "r²SCAN+rVV10": -0.761, "optB88-vdW": -0.725, "RPBE": -0.56}, "free_energy_at_200_°C": {"rev-vdW-DF2": -0.481, "r²SCAN+rVV10": -0.538, "optB88-vdW": -0.502, "RPBE": -0.336}, "free_energy_at_300_°C": {"rev-vdW-DF2": -0.431, "r²SCAN+rVV10": -0.488, "optB88-vdW": -0.452, "RPBE": -0.287}, "free_energy_at_400_°C": {"rev-vdW-DF2": -0.382, "r²SCAN+rVV10": -0.439, "optB88-vdW": -0.403, "RPBE": -0.237}}, "in_rev-vdW-DF2": {"space_group": "Fm-3m (225)", "volume_in_Å³_an_atom": 8.97, "shortest_distances_in_Å": {"H–H": 2.378, "H–Sc": 2.059, "Sc–Sc": 3.363}, "structure": {"cell": {"a_Å": 3.363, "b_Å": 3.363, "c_Å": 3.363, "alpha": 60.0, "beta": 60.0, "gamma": 60.0}, "fractional_positions": "Sc 0.0000 0.0000 0.0000; H 0.2500 0.2500 0.2500; H 0.7500 0.7500 0.7500"}, "phonons": {"atoms_in_the_supercell": 48, "highest_in_cm⁻¹_with_no_LO–TO_splitting": 1230, "zero_point_energy_in_eV_an_atom": 0.149, "entropy_at_298_K_in_J/K_a_mole_of_formula_units": 29.0}}, "doubts": ["Some of these results are doubtful; see the notes after them."], "notes_on_the_results": {"doubts": ["r²SCAN+rVV10's value counts from a magnetic state of Sc, which has no moment in rev-vdW-DF2."]}, "run_times": ["rev-vdW-DF2 relaxation of a crystal (3 atoms): 4 s on 16 vCPUs (AMD EPYC).", "rev-vdW-DF2 single point, with a search for lower electronic states (3 atoms): 6 s on 16 vCPUs (AMD EPYC).", "r²SCAN+rVV10 single point, with a search for lower electronic states (3 atoms): 7 s on 16 vCPUs (AMD EPYC).", "optB88-vdW single point, with a search for lower electronic states (3 atoms): 5 s on 16 vCPUs (AMD EPYC).", "RPBE single point, with a search for lower electronic states (3 atoms): 5 s on 16 vCPUs (AMD EPYC).", "rev-vdW-DF2 forces for phonopy's finite displacements, in the DFT code (48 atoms): 21 s on 16 vCPUs (AMD EPYC)."]}